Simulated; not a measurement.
{"formula": "La2AuGaAl6", "space_group": "P4mm", "property": "plasma frequency and Fermi velocity", "method": {"name": "r²SCAN", "program": "The DFT code and BoltzTraP2 26.3.1", "known_error": "In our tests on 28 metals, its plasma frequencies missed the measured ones by 13% in the median and were mostly too high, most of all in the magnets Fe and FeSn, at 1.7 and 2.6 times the measured."}, "notes": ["BoltzTraP2 interpolated the bands from 4301 irreducible k-points. The sums over the Fermi surface are at 300 K, without spin–orbit coupling. The plasma frequency is Drude's, unscreened. All electrons are taken to have one mean free path λ, which isn't calculated. Correlations that make electrons heavier are left out."], "values": {"plasma_frequency_eV": 2.51, "rms_fermi_velocity_1e5_m_per_s": 4.61, "resistivity_times_mean_free_path_1e-16_ohm_m2": 39.3, "lowest_plasma_frequency_eV": 1.92, "highest_plasma_frequency_eV": 2.76, "resistivity_times_mean_free_path_along_best_axis_1e-16_ohm_m2": 33.5, "resistivity_times_mean_free_path_along_worst_axis_1e-16_ohm_m2": 59.9}, "structure": {"cell": {"a": 4.352, "c": 10.964}, "sites": [["La", "1a", 0, 0, 0], ["La", "1b", 0.5, 0.5, 0.4956], ["Au", "1a", 0, 0, 0.6219], ["Ga", "1b", 0.5, 0.5, 0.1172], ["Al", "1a", 0, 0, 0.3924], ["Al", "1b", 0.5, 0.5, 0.8889], ["Al", "2c", 0.5, 0, 0.2505], ["Al", "2c", 0.5, 0, 0.7477]], "relaxed_in": "r²SCAN", "starting_structure": "a guess, made by putting other elements into another crystal's structure, and relaxing or resizing it with learned potentials"}, "ground_state": {"method": "r²SCAN", "program": "dft", "energy_above_hull_meV_per_atom": 0, "magnetic_order": "none"}, "notes_on_the_results": {"notes": ["The plasma frequency is 2.76 eV in the ab plane and 1.92 along c, with a root mean square of 2.51. On their own k-mesh, these sums have 0.24 states per eV and atom at the Fermi level.", "The resistivity times λ is 33.5 × 10⁻¹⁶ Ω m² in the ab plane and 59.9 along c, with a harmonic mean of 39.3."]}, "run_times": {"this_property": ["r²SCAN single point with band energies (10 atoms, 256 k-points, bands at 50 k-points): 31 s on 4 vCPUs (AMD EPYC).", "r²SCAN single point with band energies, 12 runs (10 atoms, 256 k-points): from 15 s (bands at 105 k-points) to 67 s (bands at 1,433 k-points) on 16 vCPUs (AMD EPYC), summing to 6.3 min.", "BoltzTraP2, band interpolation and Boltzmann transport, 5 runs (10 atoms, 6 bands): from 4 s (50 irreducible k-points) to 17 s (1,632 irreducible k-points) on 4 vCPUs (AMD EPYC), summing to 41 s.", "BoltzTraP2, band interpolation and Boltzmann transport (10 atoms, 6 bands, 4,301 irreducible k-points): 76 s on 32 vCPUs (Intel Xeon).", "Together these used 2.4 vCPU-hours."]}}